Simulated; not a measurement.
{"property": "structure and energy of a dislocation's core", "host": "SiC", "host_structure": "zinc-blende", "dislocation": "perfect screw dislocation", "burgers_vector": "1/2⟨110⟩, 3.08 Å long", "line": "⟨110⟩", "form": "glide set, reconstructed with a double period", "series": "The perfect screw dislocation by host and by form, and the dislocations of 3C-SiC.", "cell": "A periodic cell of 288 atoms, 6.2 Å long along the line, has two straight dislocations of opposite sign. Each lies 15 Å from the nearest other, and the cell was strained to cancel its mean stress, except along the line. They were begun undissociated, and the cell is too small for widely split partials.", "method": "Plane-wave PAW DFT, at 0 K, with no vibrations or spin–orbit coupling. Every run has a cutoff of 330 eV (the middle of its fade, and below the program's default for many elements) and Gaussian smearing of 0.01 eV. r²SCAN relaxed the structures, at its own lattice. The values in HSE06 and a dielectric-dependent r²SCAN hybrid (15.3% exact exchange, which is 1/ε∞ in r²SCAN) are single points on those. Each supercell's energy follows the DFT code's search for lower electronic states, magnetic ones included. Forces are under 0.005 eV/Å on a 1×1×2 k-mesh that is shifted by a quarter step. The final energies and bands are on Γ-centred meshes, of 1×1×6 in r²SCAN, and 1×1×4 in HSE06 and the dielectric-dependent r²SCAN hybrid.", "search": "Classical potentials, fitted to other crystals of this sort or to this one, relaxed 7580 starts from elasticity, some after heating. DFT relaxed 2 of their low or well-known forms. It also relaxed 3 from further searches in this crystal or its relatives, by DFT or with a potential's help. The learned potential PET-MAD then relaxed 320 random leaps from the lowest, and DFT relaxed none of its other forms. Only neutral, stoichiometric cells of this period were tried.", "definition": "Energies are for each Å of one dislocation, as the mean of the two. The excess is over the same atoms in the perfect crystal, and depends on this cell. The core's energy is that less the array's anisotropic elastic energy, such that a lone dipole of width d along x has 2 E_core + 2 K ln(d/b). So it depends on the choice of b as the core's radius. The excess volume is the cell's over the crystal's for the same atoms, at the crystal's length along the line. Forms are compared by the core's energy, with r²SCAN's elastic energies in every method.", "known_errors": "This kind of calculation missed its check against measurements. Only 4 of 11 HSE06 level depths were within a factor of 1.5 (median error 61%), and those of partials in CdTe, ZnSe and GaN, which charge each other in these cells, were 680–850% too deep. r²SCAN matched 9 of 11 imaged forms, no better than guessing, missing AlN's edge and GaN's mixed core. Two spacings in CdTe were 1% and 11% too wide. Energies and bond lengths are unchecked. For the lowest forms of 12 partials and Lomer dislocations, a cell with 1.8 times the atoms changed the core's energy by 0.005 eV/Å (2%) on average, and the array's HSE06 gap by 0.05 eV (5%). Split and metallic cores can change several times as much. In 19 random cases, twice as many leaps from another seed found a lower form twice, by up to 0.015 eV/Å (4%), and once missed the first search's, by 0.07 eV/Å (12%). In 58 tests of r²SCAN, PBEsol and RPBE on small cells, these settings gave forces within 0.5% of those at 600 eV with the default cores.", "doubts": ["Some of these results are doubtful; see the notes after them."], "excess_energy_eV_per_ang": {"r²SCAN": 1.999, "HSE06": 1.983, "dielectric-dependent r²SCAN hybrid": 2.067}, "in_r²SCAN": {"core_energy_eV_per_ang": 1.019, "elastic_energy_eV_per_ang": 0.98, "prefactor_K_eV_per_ang": 0.899, "excess_volume_ang3_per_ang": 2.1, "crystal": {"lattice_ang": {"a": 4.356}, "stiffness_GPa": {"C11": 413, "C12": 134, "C44": 260}}}, "forms": {"energy_over_r²SCAN's_lowest_form_eV_per_ang": {"a bonding from a further search, split or spread over 6 Å": {"r²SCAN": 0.0, "HSE06": 0.0, "dielectric-dependent r²SCAN hybrid": 0.0}}}, "Kohn_Sham_levels": {"about": "In eV above the perfect crystal's valence edge, as the potential at the atoms farthest from the cores places it, and at the mesh's k-points. Each lowest_empty_level includes any fall that r²SCAN finds on a mesh with 3×3 points across the line, which catches valleys away from Γ. They include the shifts from the array's strain. Where has_gap is false, bands overlap or are partly filled. bands has up to four filled and four empty ones that reach into the gap (in a magnetic cell each is one spin's), each as its lowest and highest level, its filling, and at its end nearest mid-gap its shares within 2.3 bonds of each core (where an even spread gives 0.11).", "r²SCAN": {"crystal's_gap": 1.72, "highest_filled_level": 0.28, "lowest_empty_level": 1.72, "has_gap": true}, "HSE06": {"crystal's_gap": 2.23, "highest_filled_level": 0.28, "lowest_empty_level": 2.23, "has_gap": true, "bands": [[-0.14, 0.07, 1.0, 0.17, 0.17], [-0.09, 0.13, 1.0, 0.14, 0.14], [-0.08, 0.14, 1.0, 0.09, 0.09], [-0.04, 0.28, 1.0, 0.12, 0.12]]}, "dielectric-dependent r²SCAN hybrid": {"crystal's_gap": 2.6, "highest_filled_level": 0.28, "lowest_empty_level": 2.6, "has_gap": true}}, "structure_in_r²SCAN": {"about": "z is along the line, and y normal to {111}. The atoms nearest to a core are given as element, x, y and z in Å from its middle, and Löwdin charge in e (less the cell's mean). Atoms count as bonded within 1.2 times the crystal's bond, and like ones that share no unlike neighbour within 1.22 times their covalent radii's sum and 1.4 bonds (1.5 if both lack a neighbour).", "cell_ang": [[16.37, -15.12, 1.54], [15.87, 15.12, -1.54], [0.0, 0.0, 6.16]], "one of the two cores": {"period_ang": 6.16, "in_6.16_ang_of_line": {"rings_of_3_4_5_or_7_atoms": {"5": 4, "7": 8}, "atoms_without_their_four_usual_neighbours": {"C bonded to 1 C and 3 Si": 2, "Si bonded to 3 C and 1 Si": 2}}, "shortest_and_longest_bonds_ang": {"Si–C": [1.82, 2.04], "C–C": [1.68, 1.68], "Si–Si": [2.52, 2.52]}, "least_and_greatest_bond_angle_deg": [89, 128], "least_and_greatest_Voronoi_volume_percent_over_the_crystal's": [-5.7, 18.1], "atoms": ["C 0.46 -0.34 5.15 -0.74", "C 0.47 -0.33 3.47 -0.74", "Si -0.82 0.55 6.13 0.74", "Si -0.80 0.58 2.49 0.74", "Si 2.10 0.37 6.03 0.99", "Si 0.38 -2.12 2.58 0.99", "Si 2.15 0.40 3.13 1.04", "Si 0.37 -2.17 5.49 1.04", "C -2.48 -0.12 3.02 -1.04", "C -0.76 2.37 5.60 -1.04", "C -2.54 -0.16 6.12 -1.04", "C -0.75 2.44 2.50 -1.04", "C 2.93 -0.24 1.46 -1.01", "C 1.25 -2.69 0.99 -1.01", "C 1.99 2.25 0.41 -1.01", "C -1.41 -2.66 2.05 -1.01", "C 2.00 2.28 3.52 -1.02", "C -1.43 -2.69 5.11 -1.02", "Si -2.38 -2.00 3.45 1.03", "Si 1.04 2.93 5.18 1.03", "Si -2.38 -2.02 0.37 1.02", "Si 1.06 2.94 2.10 1.02", "C 3.12 -0.26 4.54 -1.05", "C 1.33 -2.86 4.07 -1.05", "Si -3.38 0.50 4.52 1.05", "Si -1.65 3.00 4.09 1.05", "Si -3.44 0.49 1.45 1.04", "Si -1.66 3.06 1.00 1.04"]}}, "notes_on_the_results": {"doubts": ["The lowest form here is split into two 30° partials, side by side. "]}, "run_times": ["r²SCAN relaxations of a clean dipole's atoms and cell, in the DFT code, 3 runs (288 atoms): 281 to 319 s each on 8 vCPUs (AMD EPYC).", "r²SCAN band edges of a clean dipole, in the DFT code, 2 runs (288 atoms): 26 s each on 16 vCPUs (AMD EPYC).", "r²SCAN band edges of a clean dipole, in the DFT code (288 atoms): 15 s on one H100.", "r²SCAN single point of a clean dipole, with a search for lower electronic states, in the DFT code (288 atoms): 180 s on 8 vCPUs (AMD EPYC).", "HSE06 single point of a clean dipole, with a search for lower electronic states, in the DFT code (288 atoms): 19 s on one H200.", "dielectric-dependent r²SCAN hybrid single point of a clean dipole, with a search for lower electronic states, in the DFT code (288 atoms): 33 s on one H200.", "a search for other forms of the cores, with the learned potential PET-MAD, 2 runs (288 atoms): 477 to 848 s each on 16 vCPUs (AMD EPYC, Intel Xeon).", "r²SCAN single point of the perfect supercell, with a search for lower electronic states, in the DFT code (288 atoms): 140 s on 8 vCPUs (AMD EPYC).", "HSE06 single point of the perfect supercell, with a search for lower electronic states, in the DFT code (288 atoms): 17 s on one H100.", "dielectric-dependent r²SCAN hybrid single point of the perfect supercell, with a search for lower electronic states, in the DFT code (288 atoms): 25 s on one H200."]}